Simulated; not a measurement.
{"formula": "La3Ru2In2", "space_group": "Pnma", "property": "orbital make-up of the electronic states", "method": {"name": "r²SCAN, with Löwdin's projections of the states", "program": "our DFT code", "known_error": "In our tests on 61 crystals, our DFT code and VASP agreed within 0.05 eV on a centre and 1 point on a share nine times in ten, but another choice of orbitals often changes a share by 10 to 60% of itself, and typically moves a centre by 0.1 eV, or by 0.3 for an early metal's d and 0.7 for a metal's p."}, "notes": ["Our DFT code projects the states on free atoms' orbitals, made orthogonal by Löwdin's method, and our own script averages over energy, so counts and shares are approximate.", "A shell's centre is the mean energy of the middle 80% of its filled states, over all its element's atoms, and its marks are the means around their 10% and 90% points. Its count includes its share of the bonds, so a formally empty shell has one too.", "Energies are from the Fermi level, and states are counted down to −12 eV, or −17 for La 5d, In 5s and In 5p. A shell may have gaps between its marks, so its centre is a mean and needn't be a level. Weight in a distant band can pull a mark far out, and the centre too.", "Densities of states are of both spins, and are converged to about 5%, except beside narrow peaks and in dips. Those at the Fermi level are averaged over about 0.1 eV, so beside a steep edge they take in its tail.", "The rest of the states lies in shells that aren't named, such as most elements' outer s, or in no orbital, as between the atoms. Most metals' empty p shells aren't projected on, so their neighbours' counts and shares take in part of that weight.", "The d shell of La is wide enough to take in part of the neighbours' states, so its weight in the filled states and at the Fermi level can be too high.", "The f shell of La is empty in the free atom, so its count is mixed in from other states, and its weight in the filled states and at the Fermi level depends much on the projection.", "These states are calculated without spin–orbit coupling, which would split In 5p."], "values": {"filled_shells": {"La 5d": {"electrons_per_atom": 2.2, "centre_eV": -1.97, "lower_mark_eV": -4.6, "upper_mark_eV": -0.4}, "La 4f": {"electrons_per_atom": 0.2, "centre_eV": -1.49, "lower_mark_eV": -2.6, "upper_mark_eV": -0.3}, "Ru 4d": {"electrons_per_atom": 7.4, "centre_eV": -1.84, "lower_mark_eV": -2.8, "upper_mark_eV": -0.8}, "In 5s": {"electrons_per_atom": 1.1, "centre_eV": -5.62, "lower_mark_eV": -6.6, "upper_mark_eV": -3.1}, "In 5p": {"electrons_per_atom": 2.0, "centre_eV": -1.86, "lower_mark_eV": -4.2, "upper_mark_eV": -0.3}}, "states_at_the_fermi_level_per_eV_per_atom": 0.52, "mean_states_per_eV_per_atom_in_ranges_from_the_fermi_level": {"−1.5 to 0 eV": 0.97, "−0.3 to 0 eV": 0.74, "0 to 0.3 eV": 0.44, "0 to 1.5 eV": 0.55}, "shares_at_the_fermi_level_percent": {"La 5d": 37, "Ru 4d": 26, "In 5p": 22, "La 4f": 5, "In 5s": 2, "the rest": 8}, "states_at_the_fermi_level_per_eV_per_atom_of_its_element": {"La 5d": 0.45, "La 4f": 0.063, "Ru 4d": 0.47, "In 5s": 0.033, "In 5p": 0.4}}, "structure": {"cell": {"a": 17.641, "b": 5.013, "c": 7.885}, "sites": [["La", "4c", 0.0758, 0.25, 0.0237], ["La", "4c", 0.141, 0.25, 0.47], ["La", "4c", 0.3293, 0.25, 0.2816], ["Ru", "4c", 0.2107, 0.25, 0.0322], ["Ru", "4c", 0.4608, 0.25, 0.2108], ["In", "4c", 0.3003, 0.25, 0.717], ["In", "4c", 0.4723, 0.25, 0.8435]], "relaxed_in": "r²SCAN", "starting_structure": "a guess, made by putting other elements into another crystal's structure, and relaxing or resizing it with learned potentials"}, "ground_state": {"method": "r²SCAN", "program": "our DFT code", "energy_above_hull_meV_per_atom": 3, "magnetic_order": "none"}, "notes_on_the_results": {"notes": ["Within 1.5 eV of the Fermi level the density of states, per eV and atom and averaged over about 0.1 eV, is highest (1.41) at the lower end of that range. Within 1.5 eV of the Fermi level it is lowest (0.31) at +0.95 eV."]}, "run_times": {"this_property": ["Our DFT code, r²SCAN single point with density of states (28 atoms, 105 k-points, 468-point k-mesh for the density of states): 5.2 min on 16 vCPUs (Intel Xeon)."]}}